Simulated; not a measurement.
{"reaction": "WCp2 + Si2H6 → W(SiH3)2Cp2", "what": "Oxidative addition in the gas: the metal inserts into the Si–SiH3 bond of Si2H6.", "abbreviations": {"Cp": "cyclopentadienyl, C5H5"}, "about": "One reaction of two uncharged molecules in the gas. The first is a precursor for atomic layer or chemical vapour deposition, a fragment of one or the product of its earlier exchanges, and the other a co-reactant, etchant, by-product or radical that it may meet. Such reactions run where doses overlap, and are only analogues of those on a surface. The reaction was listed by rule, so the same pair may react faster in another way, and its molecules may never have been made. Each is taken as a monomer, though some, such as BH3 and many of Al's, dimerise. Formulas show which atoms are joined, and no multiple bonds.", "method": {"program": "PySCF 2.15.1, in Gaussian basis sets with density fitting. Elements beyond Kr have scalar-relativistic core potentials, and lighter ones no relativity.", "search": "The learned potential OrbMol-v2 searched each molecule's shapes, conformers and spins. It sought the path from random guesses with the bonds half made, and by drawing the free molecules together, and followed each saddle down on both sides. Isomers of one complex are taken to interconvert freely.", "structures": "The lowest few forms of each molecule and the lowest path's saddles were relaxed in ωB97X-D3(BJ), in def2-TZVP with def2-SVP on C and H. So were that path's intermediates, and the reactants' complex and the deepest one where the potential binds them by over 34 kJ/mol, in one whole spin. That functional also gave the harmonic vibrations (by finite differences), the dipoles, the Mayer bond orders and the Hirshfeld charges, whose free atoms are spherical, spin-restricted Hartree–Fock ones.", "energies": "Single points on those structures in def2-TZVPD, with no counterpoise correction. ωB97M-V is the main method, and each molecule has the spin that is lowest in it. Open shells are unrestricted, and so is a singlet saddle, pair's complex or molecule with a partly filled d shell, where ωB97X-D3(BJ) finds that lower. Those states were tested for stability only in that functional, from which the others start. The d⁰ molecules of Cr, Ru and Os were tested too, unless a doubt says otherwise, but are taken as open shells only where all four functionals prefer that by 8 kJ/mol or more, since exact exchange favours it. Other singlet molecules are restricted and untested. r²SCAN has no exact exchange, and usually puts barriers too low. Spin–orbit coupling is left out, but for the levels of free O, OH and halogen atoms, which are from separate first-order PBE0 runs in our DFT code.", "thermal_terms": "Ideal gases at 1 bar, of rigid rotors with unscaled harmonic vibrations, each in one conformer. The entropy of modes under about 100 cm⁻¹ is damped by Grimme's formula. All the methods share these terms."}, "known_errors": ["Against measurements on small molecules, ωB97M-V missed three of our five marks. Its reaction enthalpies are off by 7 kJ/mol on average (8%) in 27 cases with no transition metal, which passed, and by 20 (24%) in 14 with one, which missed. Its 16 rates of abstraction are off threefold on average, which passed. Its 12 other rates are off twentyfold, and their changes between like cases by 106%, which missed. The worst are its only two of transition metals: Ti(NMe2)4 with NH3 is ten million times too slow, for no known reason, and Fe(CO)4 with H2, which changes spin, 20,000 times too fast. Its 20 activation energies are off by 7 kJ/mol (42%), which missed. In that order CCSD(T), which lacks that Ti case, is off by 6%, 16%, elevenfold, eightfold and 21%. Four more cases have no calculated rate. Nearly all the rates are of silanes and germanes, and none is of Mo, W, Ru, Rh or Ir, nor of an exchange between centres, a silylation, an addition to an oxo or a transfer of O.", "In 47 random cases with a rate, most of them small, a separate search from other random starts gave one over ten times higher in 1 (2%), by 300,000 times, and over ten times lower in 2.", "DFT refines only the potential's lowest saddle for a stage, unless that fails. "], "molecules": {"WCp2": {"spin": "triplet", "other_spins_over_it_kJ_mol": {"singlet, as one determinant that mixes spins (⟨S²⟩ is 0.99 in ωB97M-V), so the pure spin's gap can be twice this": {"ωB97M-V": 17.7, "PW6B95-D3(BJ)": 16.2, "PBE0-D3(BJ)": 18.0, "r²SCAN-D4": 18.8}}, "charges_e": ["W +0.20"], "dipole_D": 0.37, "symmetry_number": 10}, "Si2H6": {"spin": "singlet", "reacting_bonds": ["Si–Si 2.33 Å, order 0.95"], "charges_e": ["Si +0.20"], "dipole_D": 0.0, "symmetry_number": 6}, "W(SiH3)2Cp2": {"spin": "singlet", "reacting_bonds": ["W–Si 2.50 Å, order 0.94", "W–Si 2.51 Å, order 0.94"], "charges_e": ["W +0.12"], "dipole_D": 5.7, "symmetry_number": 1}}, "the_parted_bond_in_the_product": "Si–Si 3.17 Å, order 0.05", "reaction_enthalpy_at_298_K_kJ_mol": {"ωB97M-V": -224.9, "PW6B95-D3(BJ)": -239.2, "PBE0-D3(BJ)": -226.7, "r²SCAN-D4": -208.0, "range": "31.2 kJ/mol, 14% of their mean size", "signs": "agree"}, "of_which_zero_point_kJ_mol": 19.1, "reaction_entropy_at_298_K_J_mol_K": -187.2, "ωB97M-V_reaction_free_energy_at_1_bar_kJ_mol": {"100 °C": -155.2, "200 °C": -136.8, "300 °C": -118.5, "400 °C": -100.4}, "paths": [{"whole_spin": "singlet", "tries": 276, "path": "None was found, which doesn't show that the reaction is slow."}, {"whole_spin": "triplet", "tries": 312, "path": "None was found, which doesn't show that the reaction is slow.", "lowest_complexes_found": [{"what": "the reactants' complex", "enthalpy_over_the_free_reactants_at_298_K_kJ_mol": {"ωB97M-V": -11.7, "PW6B95-D3(BJ)": -16.3, "PBE0-D3(BJ)": -12.7, "r²SCAN-D4": -8.5, "range": "7.8 kJ/mol, 63% of their mean size", "signs": "agree"}, "entropy_at_298_K_J_mol_K": -127.0, "parting": ["Si–Si 2.33 Å, order 0.93"], "forming": ["W–Si 4.37 Å, order 0.00", "W–Si 4.35 Å, order 0.00"], "charge_on_the_first_reactants_atoms_e": 0.04, "spin_on_them": 1.96}]}], "doubts": ["An open 5d shell has strong spin–orbit coupling, which is left out, and can move these energies by tens of kJ/mol."], "run_times": ["search over shapes, conformers and spins, with the learned potential OrbMol-v2, 2 runs (8 to 21 atoms): 16 to 312 s each on 4 vCPUs (AMD EPYC, Intel Xeon).", "ωB97X-D3(BJ) relaxations and vibrations, and single points in four functionals, in PySCF (21 atoms): 5,001 s on 8 vCPUs (AMD EPYC).", "ωB97X-D3(BJ) relaxations and vibrations, and single points in four functionals, in PySCF (8 atoms): 60 s on 4 vCPUs (AMD EPYC).", "search over shapes, conformers and spins, with the learned potential OrbMol-v2 (29 atoms): 295 s on 16 vCPUs (AMD EPYC).", "ωB97X-D3(BJ) relaxations and vibrations, and single points in four functionals, in PySCF (29 atoms): 4,877 s on 16 vCPUs (AMD EPYC).", "search for a reaction's path, with the learned potential OrbMol-v2, 4 runs (29 atoms): 1,457 to 2,761 s each on 16 vCPUs (AMD EPYC).", "ωB97X-D3(BJ) relaxation of a complex, its vibrations, and single points in four functionals, in PySCF (29 atoms): 6,789 s on 16 vCPUs (Intel Xeon)."]}